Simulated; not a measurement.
{"property": "local vibrational modes of a defect", "host": "rhombohedral LaAlO₃", "formula": "LaAlO3", "defect": "Hf on a site of Al paired with Si on a site of Al", "symbol": "Hf_Al–Si_Al", "charge": "+2", "space_group_of_the_host": "R-3c", "series": ["Local modes of Si on a site of Al paired with another defect, in rhombohedral LaAlO₃", "Local modes of Hf_Al–Si_Al in rhombohedral LaAlO₃, by charge", "Local modes of Hf_Al–Si_Al(+2) across hosts"], "method": "Every value is calculated by DFT, and not measured, in the plane-wave PAW program VASP 6.6.1, and is in the meta-GGA r²SCAN unless it's under another method's name. The cell has 80 sites, on the lattice of r²SCAN in our DFT code, with one mean-value k-point, a cutoff of 500 eV and the PAW files Al, Hf_sv_GW, La_GW, O_GW_new and Si. Its charge has a uniform background, and its forces no correction for that. Each run began with a rough one in PBEsol, from neutral atoms, whose mismatch in charge can set off a BRMIX warning there. The form and spin that it starts from were the lowest at this charge in HSE06, in a search of many sites, shapes and spins in our DFT code, on an earlier build, in which this charge is stable for some Fermi levels. That leaves out states whose carrier spreads into the host's bands. Such a search misses a lower form in about 4% of cases. r²SCAN relaxed that start, and moved the light atom (Si#1) by ±0.02 Å along three axes. The other force constants began as the perfect supercell's in r²SCAN, with guessed springs for new bonds. Those that a local mode needs were then calculated, by further moves along it, until at least 95% of it lay along calculated moves. That analysis is by our own code. To compare methods, the screened hybrid HSE06 and the GGAs PBEsol and RPBE were each set to relax the defect in that cell, and to move one light atom there along its stiffest axis. All keep that one lattice. Each method's own would change its values. There is no dispersion term, spin–orbit coupling, temperature or zero-point expansion of the lattice.", "lab_check": "For modes of heavier atoms, r²SCAN passed a check against 45 measured lines in semiconductors, with none in an oxide. It found no mode for one. Its harmonic values of the rest were 2.0% off on average and 9% at worst, and its changes between defects in one host were 8% off, with the right sign in 269 of the 270 that were over 3%. HSE06 was about 2% off, and PBEsol and RPBE 3 to 4% too low. Over both H and heavier atoms, 45 isotope shifts were 4.6% off. Most of the measured lines were read in abstracts, reviews and tables, and no mode in a gap of the host's bands was among them.", "known_error": "In 95 defects in oxides, nitrides and other crystals with wide gaps, a cell of about twice this size changed local modes by 0.5% on average and 2.6% at most, but for one that relaxed otherwise. A 2×2×2 k-mesh changed those of about 120 defects by 0.2% on average and 3% at most. Harder PAW files at 950 eV changed 115 defects' modes by 0.5% on average and 7% at most. Moving every atom changed three defects' by at most 0.2%. A mode near a band's edge can count as local in one cell and not in another, and one can be missed if it's weakly localised, above all in a gap, or if it lies mostly on a displaced neighbour. Under 1,000 cm⁻¹ HSE06's values, which come from its forces, are now and then rough. ", "definitions": "A local mode here lies outside the perfect crystal's phonon bands (over 1% above their top, or in a gap and 2.5% clear of them), and has at least 30% of its kinetic energy on the light atoms and their neighbours. The defect's other atoms may have modes of their own, which are given apart, and only where they were calculated and lie over 2% above the bands. The point group is that of the atoms within about 3 Å of the defect, to 0.05 Å. Modes that it makes degenerate are given as one, at their mean, since the cell's shape and its k-points can split them, and can lower the point group too. Wavenumbers are harmonic unless they're called anharmonic, and are for each element's commonest isotope. Whether a mode shows in infrared absorption or Raman scattering isn't calculated. A light atom's force constants and own wavenumbers are with every other atom held, along its three principal axes, and aren't lines of a spectrum. Its quartiles are those of the wavenumbers among which its kinetic energy along that axis is shared once all atoms move. Inside the host's bands these are rough, since they rest mostly on the perfect crystal's force constants, and are no sharp lines. A small v is a vacancy.", "structure_in_r²SCAN": {"shape": "One Hf lies on a 6-fold site of Al, with 6 O at 2.01 to 2.05 Å. One Si lies on a 6-fold site of Al, with 6 O at 1.77 to 1.82 Å. Those two atoms are 3.81 Å apart.", "point_group": "C1", "atoms_Å": {"Si#1": "0.000 0.000 0.000", "O#2": "1.296 0.566 -1.070", "O#3": "-1.302 -0.595 1.075", "O#4": "1.256 -0.658 1.132", "O#5": "-1.222 0.682 -1.156", "O#6": "-0.011 -1.575 -0.910", "O#7": "0.042 1.593 0.883", "Hf#8": "2.696 1.566 -2.193"}, "largest_force_left_eV/Å": 0.007}, "electrons_in_r²SCAN": {"net_spin_μB": 0, "least_gap_within_one_spin_at_the_k_point_eV": 4.81, "energies_of_other_net_spins_above_it_unrelaxed_eV": {"2 μB": 4.82}}, "top_of_the_host's_phonon_bands_in_r²SCAN": "767 cm⁻¹, from the force constants of a perfect cell of 160 sites. Those lack the long-range field of the longest longitudinal optical waves, which may lie higher, or in a gap. Without that field a gap among the optical bands can also close, and a mode in it then isn't listed.", "local_modes": "In r²SCAN none was found about Si#1, whose motion is shared among the host's own modes, or only weakly localised.", "light_atoms_in_r²SCAN": [{"atom": "Si#1", "neighbours_Å": {"O#2": 1.773, "O#3": 1.791, "O#4": 1.815, "O#5": 1.815, "O#6": 1.819, "O#7": 1.822}, "principal_axes": [{"axis": "-0.72 -0.33 0.61", "force_constant_eV/Å²": 29.3, "own_wavenumber_cm⁻¹": 534, "quartiles_cm⁻¹": [420, 540, 600]}, {"axis": "-0.69 0.28 -0.67", "force_constant_eV/Å²": 23.8, "own_wavenumber_cm⁻¹": 481, "quartiles_cm⁻¹": [360, 480, 550]}, {"axis": "-0.05 0.90 0.43", "force_constant_eV/Å²": 23.0, "own_wavenumber_cm⁻¹": 473, "quartiles_cm⁻¹": [360, 480, 540]}]}], "own_wavenumber_of_Si#1_along_its_stiffest_axis": {"by_method_cm⁻¹": {"r²SCAN": 534, "HSE06": 532, "PBEsol": 520, "RPBE": 523}, "methods'_range_as_%_of_their_mean": 2.6}, "bonds_by_method_Å": {"mean from Si#1 to O#2, O#3, O#4, O#5, O#6 and O#7": {"r²SCAN": 1.806, "HSE06": 1.805, "PBEsol": 1.811, "RPBE": 1.811}}, "host_crystal": {"primitive_cell_Å": ["-2.6844 1.5498 4.3704", "-2.6844 -1.5498 -4.3704", "0.0000 -3.0997 4.3704"], "supercell_matrices": {"80 sites": [[0, 0, 2], [2, 0, 0], [0, 2, 0]]}}, "run_times": ["r²SCAN relaxation, force constants and local modes, in VASP, in the small cell (80 atoms): 10,978 s on 16 vCPUs (Intel Xeon).", "HSE06 relaxation and displacements, in VASP, in the small cell (80 atoms): 2,864 s on 32 vCPUs (Intel Xeon).", "PBEsol relaxation and displacements, in VASP, in the small cell (80 atoms): 940 s on 16 vCPUs (AMD EPYC).", "RPBE relaxation and displacements, in VASP, in the small cell (80 atoms): 2,122 s on 16 vCPUs (AMD EPYC).", "r²SCAN single point at another spin, in VASP, in the small cell (80 atoms): 397 s on 16 vCPUs (Intel Xeon)."]}